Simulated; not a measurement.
{"property": "nucleation of a metal on a surface: a small cluster", "metal": "Fe", "atoms": 2, "substrate": "Si(100)-(2×1), with one H on each dimer atom", "series": ["Fe clusters on Si(100)-(2×1), with one H on each dimer atom, by the number of atoms", "Clusters of 2 atoms on Si(100)-(2×1), with one H on each dimer atom, by the metal", "Clusters of 2 Fe atoms, by the substrate"], "slab": "The slab was cut from the bulk crystal, with 7 atomic layers and an H-capped back. The lowest 2 layers and their H are held. Its cell has 80 atoms. This is the flat monohydride, whereas a wafer that was last cleaned in HF is rougher and richer in H.", "method": "Plane-wave PAW DFT, with a dipole correction, a 2×2 k-mesh shifted off Γ and 0.03 eV of Gaussian smearing, from which the energies are extrapolated to none. r²SCAN+rVV10 (cutoff 510 eV) chose the structures. PBEsol (510 eV) and rev-vdW-DF2 (510 eV) relaxed those again wherever they give a value, with no wider search. All are on r²SCAN+rVV10's lattice. HSE06+D3(BJ) (510 eV) gives single points on r²SCAN+rVV10's structures. In the DFT code each final energy had a search for lower electronic states with collinear spins, which doesn't try every magnetic order. There is no spin–orbit, zero-point or thermal term, and no vibrations were calculated. The free atom is in each method's lowest state, which needn't be the real atom's.", "search": "The learned potentials PET-MAD-S v1.6.0 and PET-OMat-S v1.0.0 (with D3) and a third one relaxed 486 random, grown and altered starts, some of them as deep as the lone adatom, and any that split or came within 4.3 Å of its periodic image was dropped. r²SCAN+rVV10 at 450 eV on a 1×1 k-mesh shifted off Γ began to relax 14 of their low structures, and went on with 5, of which 2 had the full settings. A potential also chose some of the relaxations' steps, but every structure here ends on DFT's own forces (at most 0.06 eV/Å, or 0.08 in the other relaxed methods). The lone adatom was relaxed from a structure that another search had found.", "definitions": "On the learned potentials most of this metal's clusters break bonds of this surface, so flat and heaped ones aren't compared. The energies are of the lowest structure that was met by relaxing clusters onto the surface, and include any reaction, so the binding against free atoms is only a lower bound. A positive binding is a gain.", "known_errors": "This method missed our own marks against measurements. In r²SCAN+rVV10, dimers' binding on metals had a median error of 47% (0.09 eV; always guessing the measured median gives 34%), too strong in 6 of 14, with the right sign in 10 of 11 changes over 0.1 eV. Lone atoms' binding, nearly all on metals, had a median error of 26% (0.53 eV; always guessing the measured median gives 15%), too strong in 21 of 26, with the right sign in 48 of 62 changes over 0.1 eV. Whether the flat cluster of six is the lower gave the observed wetting in 50 of 59 pairs, and wrongly said 'wets' in 9 and 'does not wet' in 0, while guessing that metals alone are wetted gets 50. No nitride, silica or passivated face was among these. A search of twice the effort from another seed, on 5 random pairs of this sort, ended over 0.1 eV lower for 3 of 10 structures and as much higher for 1 (by at most 0.6 eV, or 4% of that one's binding against free atoms).", "doubts": ["Some of these results are doubtful; see the notes after them."], "energies_eV": {"binding per atom, against lone adatoms": {"r²SCAN+rVV10": 0.12, "PBEsol": 0.1, "rev-vdW-DF2": 0.11, "HSE06+D3(BJ)": 0.12}, "energy per atom over the bulk metal": {"r²SCAN+rVV10": 1.55, "PBEsol": 1.23, "rev-vdW-DF2": 1.58}, "binding per atom, against free atoms": {"r²SCAN+rVV10": 3.33, "PBEsol": 4.43, "rev-vdW-DF2": 3.46, "HSE06+D3(BJ)": 2.24}}, "agreement_on_the_sign": {"binding per atom, against lone adatoms": "all 4 methods agree"}, "structures_in_r²SCAN+rVV10": {"surface_cell_ang": [[10.87, 0.0], [0.0, 10.87]], "lowest": {"shape": "a line", "raised_atoms": 0, "distances_between_neighbours_ang": [2.46], "each_atom's_nearest_in_the_slab_ang": ["Si 2.37, Si 2.37, Si 2.44, Si 2.44, Si 2.66, Si 2.69", "Si 2.35, Si 2.39, Si 2.42, Si 2.43, Si 2.67"], "heights_over_the_clean_slab's_highest_atom_but_H_ang": [-2.56, -3.94], "largest_move_of_a_slab_atom_but_H_ang": 0.07, "atoms'_Hirshfeld_moments_muB": [1.9, 1.9], "moment_of_the_cell_muB": 4.0, "highest_filled_and_lowest_empty_level_on_the_mesh_from_the_vacuum_eV": [-4.34, -3.55], "binding_within_the_cluster_lifted_off_and_frozen_eV": 1.7, "binding_of_that_frozen_cluster_to_the_slab_eV": 4.96, "distance_to_its_periodic_image_ang": 9.6, "atoms_from_its_middle_ang": ["Fe 0.74 0.70 0.69", "Fe -0.74 -0.70 -0.69"], "nearest_slab_atoms_ang": ["Si -2.08 -2.05 -2.06", "Si -0.70 2.06 -0.61", "Si 2.17 1.99 2.07", "Si 0.74 -2.11 0.57", "Si 0.67 0.70 -2.06", "Si -2.04 0.67 0.83", "Si -0.62 -0.78 2.07", "Si 2.08 -0.71 -0.78", "Si 1.22 0.14 3.24", "Si -3.40 -0.69 -0.60", "Si 0.70 3.39 0.81", "Si 3.43 0.66 0.54", "Si -0.67 -0.70 -3.40", "Si -0.67 -3.42 -0.76"]}}, "states_in_HSE06+D3(BJ)": {"lowest": {"moment_of_the_cell_muB": 4.0, "highest_filled_and_lowest_empty_level_on_the_mesh_from_the_vacuum_eV": [-4.43, -3.36]}, "clean slab": {"band_edges_from_the_vacuum_on_a_2x2_mesh_through_Gamma_eV": [-5.43, -3.59]}}, "lone_adatom": {"binding_against_the_free_atom_eV": {"r²SCAN+rVV10": 3.21, "PBEsol": 4.33, "rev-vdW-DF2": 3.35, "HSE06+D3(BJ)": 2.12}, "in_r²SCAN+rVV10": {"each_atom's_nearest_in_the_slab_ang": ["Si 2.34, Si 2.40, Si 2.40, Si 2.42"], "heights_over_the_clean_slab's_highest_atom_but_H_ang": [-2.61], "largest_move_of_a_slab_atom_but_H_ang": 0.04, "bader_charge_e": 0.21, "atoms'_Hirshfeld_moments_muB": [1.9], "moment_of_the_cell_muB": 2.0, "highest_filled_and_lowest_empty_level_on_the_mesh_from_the_vacuum_eV": [-4.46, -3.6]}}, "free_atom's_unpaired_electrons": {"r²SCAN+rVV10": 4.0, "PBEsol": 4.0, "rev-vdW-DF2": 4.0, "HSE06+D3(BJ)": 4.0}, "bulk_metal_cohesive_energy_eV": {"r²SCAN+rVV10": 4.88, "PBEsol": 5.66, "rev-vdW-DF2": 5.03}, "clean_slab_in_r²SCAN+rVV10": {"band_edges_from_the_vacuum_on_a_2x2_mesh_through_Gamma_eV": [-5.19, -3.77]}, "notes_on_the_results": {"doubts": ["The lone adatom lies 2.6 Å below the slab's highest atom but H, and so in the surface or a hollow of it.", "An atom of the lowest cluster lies 3.9 Å below the slab's highest atom but H, and so in the surface or a hollow of it.", "The cluster that the energies use lies wholly beneath the slab's top layer, so they say nothing of how the metal binds to this surface or wets it.", "On the learned potentials, bonds of the slab parted under 100% of the clusters of four that were let down on it. Such structures are many, so a lower one may well have been missed, for the lone adatom too."]}, "run_times": ["relaxations with a learned potential, and not DFT, 3 runs (81 to 82 atoms): 6 to 11 s each on one shared H100.", "search for a cluster's structures on the learned potential PET-MAD-S v1.6.0, 2 runs (81 to 82 atoms): 251 to 517 s each on 8 vCPUs (Intel Xeon).", "search for a cluster's structures on the learned potential PET-OMat-S v1.0.0, 2 runs (81 to 82 atoms): 342 to 458 s each on 8 vCPUs (AMD EPYC, Intel Xeon).", "r²SCAN+rVV10 points of a first look at a cluster, in the DFT code, 10 runs (81 to 82 atoms): 10 to 14 s each on one H100.", "r²SCAN+rVV10 points of a first look at a cluster (first steps chosen on PET-MAD-S v1.6.0, corrected to them), in the DFT code, 7 runs (81 to 82 atoms): 19 to 23 s each on one H100.", "r²SCAN+rVV10 points of a first look at a cluster (first steps chosen on PET-OMat-S v1.0.0, corrected to them), in the DFT code, 5 runs (81 to 82 atoms): 17 to 33 s each on one H100.", "r²SCAN+rVV10 points that relax a cluster (first steps chosen on PET-OMat-S v1.0.0, corrected to them), in the DFT code, 4 runs (81 to 82 atoms): 17 to 26 s each on one H100.", "r²SCAN+rVV10 points that relax a cluster, with the search for lower states (first steps chosen on PET-OMat-S v1.0.0, corrected to them), in the DFT code, 3 runs (81 to 82 atoms): 25 to 34 s each on one H100.", "search for a cluster's structures at the lone adatom's depth, on the learned potential PET-MAD-S v1.6.0, 2 runs (82 atoms): 81 to 84 s each on 16 vCPUs (AMD EPYC, Intel Xeon).", "search for a cluster's structures at the lone adatom's depth, on the learned potential PET-OMat-S v1.0.0, 2 runs (82 atoms): 54 to 64 s each on 16 vCPUs (AMD EPYC, Intel Xeon).", "r²SCAN+rVV10 points that relax a cluster (first steps chosen on PET-MAD-S v1.6.0, corrected to them), in the DFT code, 2 runs (82 atoms): 34 to 43 s each on one H100.", "PBEsol points that relax a cluster, with the search for lower states (first steps chosen on PET-OMat-S v1.0.0, corrected to them), in the DFT code, 2 runs (81 to 82 atoms): 21 to 22 s each on one H100.", "rev-vdW-DF2 points that relax a cluster, with the search for lower states (first steps chosen on PET-OMat-S v1.0.0, corrected to them), in the DFT code, 2 runs (81 to 82 atoms): 24 to 25 s each on one H100.", "HSE06+D3(BJ) single point of a cluster on its slab, with the search for lower states, in the DFT code, 3 runs (81 to 82 atoms): 37 to 47 s each on one H100.", "r²SCAN+rVV10 single points of a cluster lifted off its slab, with the search for lower states, in the DFT code (2 atoms): 22 s on one H100.", "r²SCAN+rVV10 relaxation of a clean slab (80 atoms): 55 s on 16 vCPUs (AMD EPYC).", "test of whether clusters break a slab's bonds, on the learned potential PET-MAD-S v1.6.0 (84 atoms): 305 s on 4 vCPUs (AMD EPYC).", "test of whether clusters break a slab's bonds, on the learned potential PET-OMat-S v1.0.0 (84 atoms): 191 s on 4 vCPUs (Intel Xeon).", "drawing of a cluster's random starts, 5 runs (81 to 83 atoms): 2 to 4 s each on 4 vCPUs (AMD EPYC, Intel Xeon).", "r²SCAN+rVV10 points that relax a cluster, in the DFT code (81 atoms): 11 s on one H100.", "PBEsol relaxation of a clean slab, 2 runs (80 atoms): 13 to 35 s each on 16 vCPUs (AMD EPYC).", "rev-vdW-DF2 relaxation of a clean slab, 2 runs (80 atoms): 22 to 52 s each on 16 vCPUs (AMD EPYC).", "r²SCAN+rVV10 points that relax a cluster, with the search for lower states, in the DFT code (81 atoms): 20 s on one H100.", "PBEsol points that relax a cluster, with the search for lower states, in the DFT code (81 atoms): 17 s on one H100.", "rev-vdW-DF2 points that relax a cluster, with the search for lower states, in the DFT code (81 atoms): 16 s on one H100.", "r²SCAN+rVV10 single point of a clean slab, with the search for lower states, in the DFT code (80 atoms): 62 s on 16 vCPUs (AMD EPYC).", "r²SCAN+rVV10 states of a free atom in the DFT code (1 atoms): 74 s on 8 vCPUs (AMD EPYC).", "r²SCAN+rVV10 relaxation of a bulk metal in the DFT code (1 atoms): 10 s on 8 vCPUs (AMD EPYC).", "r²SCAN+rVV10 single point of a clean slab, for its band edges, in the DFT code (80 atoms): 10 s on one H200.", "PBEsol single point of a clean slab, with the search for lower states, in the DFT code (80 atoms): 42 s on 16 vCPUs (AMD EPYC).", "PBEsol states of a free atom in the DFT code (1 atoms): 42 s on 8 vCPUs (AMD EPYC).", "PBEsol relaxation of a bulk metal in the DFT code (1 atoms): 9 s on 8 vCPUs (AMD EPYC).", "rev-vdW-DF2 single point of a clean slab, with the search for lower states, in the DFT code (80 atoms): 49 s on 16 vCPUs (AMD EPYC).", "rev-vdW-DF2 states of a free atom in the DFT code (1 atoms): 270 s on 8 vCPUs (AMD EPYC).", "rev-vdW-DF2 relaxation of a bulk metal in the DFT code (1 atoms): 11 s on 8 vCPUs (AMD EPYC).", "HSE06+D3(BJ) single point of a clean slab, with the search for lower states, in the DFT code (80 atoms): 26 s on one H200.", "HSE06+D3(BJ) states of a free atom in the DFT code (1 atoms): 283 s on 8 vCPUs (Intel Xeon).", "HSE06+D3(BJ) single point of a clean slab, for its band edges, in the DFT code (80 atoms): 11 s on one H100."]}